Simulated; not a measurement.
{"series": "Ordered monolayers: R–SH → RS* + ½ H₂; bare Cu(100); 3.94 molecules per nm²", "what_changes": "the tail", "about": "These values are gathered from the members' own records, and the series may have further members that aren't given here. A pair of members is compared in the methods that have both. The methods disagree on it if two put it in opposite orders, each by more than any stated margin, and it's otherwise too close to tell if one is within that margin. Signs are counted likewise. A percentage is null where the mean size is within the margin. Agreement between methods doesn't show that they're right.", "quantities": [{"quantity": "the energy of the equation, per molecule, in eV", "methods_and_checks": ["Plane-wave PAW DFT in VASP 6.6.1, at 0 K with no vibrations. rev-vdW-DF2 relaxed the structures, and r²SCAN+rVV10, optB88-vdW and BEEF-vdW are single points on those. These calculations missed our marks against measured monolayers, as their changes of work function are off by 69 to 87%, mostly too negative, and their energies are unchecked. A second, harder search of 55 random layers found a packing over 0.1 eV lower for 3 of them, by up to 0.3 eV (16%). It moved their changes of work function, which depend strongly on the packing, by about 0.14 eV (12%) on average, and by up to 1.6 eV."], "members": [{"member": "R = ethyl", "rev-vdW-DF2": -1.55, "r²SCAN+rVV10": -1.86, "optB88-vdW": -1.56, "BEEF-vdW": -1.12}, {"member": "R = butyl", "rev-vdW-DF2": -1.71, "r²SCAN+rVV10": -1.99, "optB88-vdW": -1.79, "BEEF-vdW": -1.29}, {"member": "R = pentafluorophenyl", "rev-vdW-DF2": -1.78, "r²SCAN+rVV10": -2.18, "optB88-vdW": -1.93, "BEEF-vdW": -1.47}, {"member": "R = phenyl", "rev-vdW-DF2": -1.78, "r²SCAN+rVV10": -2.07, "optB88-vdW": -1.85, "BEEF-vdW": -1.38}, {"member": "R = benzyl", "rev-vdW-DF2": -1.85, "r²SCAN+rVV10": -2.19, "optB88-vdW": -1.96, "BEEF-vdW": -1.28}, {"member": "R = octyl", "rev-vdW-DF2": -2.06, "r²SCAN+rVV10": -2.35, "optB88-vdW": -2.27, "BEEF-vdW": -1.53}, {"member": "R = 11-aminoundecyl", "rev-vdW-DF2": -2.4, "r²SCAN+rVV10": -2.72, "optB88-vdW": -2.75, "BEEF-vdW": -1.75}, {"member": "R = 11-hydroxyundecyl", "rev-vdW-DF2": -2.4, "r²SCAN+rVV10": -2.72, "optB88-vdW": -2.74, "BEEF-vdW": -1.77}, {"member": "R = undec-10-enyl", "rev-vdW-DF2": -2.27, "r²SCAN+rVV10": -2.56, "optB88-vdW": -2.57, "BEEF-vdW": -1.71}, {"member": "R = undecyl", "rev-vdW-DF2": -2.3, "r²SCAN+rVV10": -2.59, "optB88-vdW": -2.61, "BEEF-vdW": -1.71}, {"member": "R = 12,12,12-trifluorododecyl", "rev-vdW-DF2": -2.47, "r²SCAN+rVV10": -2.78, "optB88-vdW": -2.85, "BEEF-vdW": -1.92}, {"member": "R = biphenyl-4-yl", "rev-vdW-DF2": -2.15, "r²SCAN+rVV10": -2.47, "optB88-vdW": -2.33, "BEEF-vdW": -1.71}, {"member": "R = dodecyl", "rev-vdW-DF2": -2.41, "r²SCAN+rVV10": -2.7, "optB88-vdW": -2.76, "BEEF-vdW": -1.8}, {"member": "R = octadecyl", "rev-vdW-DF2": -2.91, "r²SCAN+rVV10": -3.24, "optB88-vdW": -3.5, "BEEF-vdW": -2.13}], "agreement": {"margin": 0.1, "all methods": {"on_each_member's_sign": {"agree": 14, "disagree": 0}, "on_each_pair's_order": {"agree": 65, "disagree": 0, "too_close_to_tell": 26}}, "r²SCAN+rVV10 against rev-vdW-DF2": {"on_each_member's_sign": {"agree": 14, "disagree": 0}, "on_each_pair's_order": {"agree": 75, "disagree": 0, "too_close_to_tell": 16}, "mean_difference": -0.313, "mean_absolute_difference_as_percent_of_the_mean_size": 14.6, "mean_absolute_difference_in_changes_between_members_as_percent_of_their_mean_size": 7.4}, "optB88-vdW against rev-vdW-DF2": {"on_each_member's_sign": {"agree": 14, "disagree": 0}, "on_each_pair's_order": {"agree": 76, "disagree": 0, "too_close_to_tell": 15}, "mean_difference": -0.245, "mean_absolute_difference_as_percent_of_the_mean_size": 11.4, "mean_absolute_difference_in_changes_between_members_as_percent_of_their_mean_size": 41.6}, "BEEF-vdW against rev-vdW-DF2": {"on_each_member's_sign": {"agree": 14, "disagree": 0}, "on_each_pair's_order": {"agree": 65, "disagree": 0, "too_close_to_tell": 26}, "mean_difference": 0.534, "mean_absolute_difference_as_percent_of_the_mean_size": 24.9, "mean_absolute_difference_in_changes_between_members_as_percent_of_their_mean_size": 32.5}}}, {"quantity": "the change of work function, in eV", "methods_and_checks": ["Plane-wave PAW DFT in VASP 6.6.1, at 0 K with no vibrations. rev-vdW-DF2 relaxed the structures, and r²SCAN+rVV10, optB88-vdW and BEEF-vdW are single points on those. These calculations missed our marks against measured monolayers, as their changes of work function are off by 69 to 87%, mostly too negative, and their energies are unchecked. A second, harder search of 55 random layers found a packing over 0.1 eV lower for 3 of them, by up to 0.3 eV (16%). It moved their changes of work function, which depend strongly on the packing, by about 0.14 eV (12%) on average, and by up to 1.6 eV."], "members": [{"member": "R = ethyl", "rev-vdW-DF2": -1.8, "r²SCAN+rVV10": -1.89, "optB88-vdW": -1.77, "BEEF-vdW": -1.61}, {"member": "R = butyl", "rev-vdW-DF2": -1.62, "r²SCAN+rVV10": -1.67, "optB88-vdW": -1.59, "BEEF-vdW": -1.46}, {"member": "R = pentafluorophenyl", "rev-vdW-DF2": 0.38, "r²SCAN+rVV10": 0.3, "optB88-vdW": 0.44, "BEEF-vdW": 0.6}, {"member": "R = phenyl", "rev-vdW-DF2": -1.46, "r²SCAN+rVV10": -1.5, "optB88-vdW": -1.39, "BEEF-vdW": -1.29}, {"member": "R = benzyl", "rev-vdW-DF2": -1.41, "r²SCAN+rVV10": -1.47, "optB88-vdW": -1.35, "BEEF-vdW": -1.26}, {"member": "R = octyl", "rev-vdW-DF2": -1.53, "r²SCAN+rVV10": -1.58, "optB88-vdW": -1.5, "BEEF-vdW": -1.38}, {"member": "R = 11-aminoundecyl", "rev-vdW-DF2": -2.58, "r²SCAN+rVV10": -2.65, "optB88-vdW": -2.49, "BEEF-vdW": -2.41}, {"member": "R = 11-hydroxyundecyl", "rev-vdW-DF2": -1.56, "r²SCAN+rVV10": -1.61, "optB88-vdW": -1.52, "BEEF-vdW": -1.41}, {"member": "R = undec-10-enyl", "rev-vdW-DF2": -1.2, "r²SCAN+rVV10": -1.23, "optB88-vdW": -1.13, "BEEF-vdW": -1.04}, {"member": "R = undecyl", "rev-vdW-DF2": -1.51, "r²SCAN+rVV10": -1.56, "optB88-vdW": -1.47, "BEEF-vdW": -1.36}, {"member": "R = 12,12,12-trifluorododecyl", "rev-vdW-DF2": -0.37, "r²SCAN+rVV10": -0.4, "optB88-vdW": -0.34, "BEEF-vdW": -0.2}, {"member": "R = biphenyl-4-yl", "rev-vdW-DF2": -1.33, "r²SCAN+rVV10": -1.37, "optB88-vdW": -1.31, "BEEF-vdW": -1.15}, {"member": "R = dodecyl", "rev-vdW-DF2": -1.5, "r²SCAN+rVV10": -1.54, "optB88-vdW": -1.46, "BEEF-vdW": -1.34}, {"member": "R = octadecyl", "rev-vdW-DF2": -1.51, "r²SCAN+rVV10": -1.55, "optB88-vdW": -1.52, "BEEF-vdW": -1.37}], "agreement": {"margin": 0.3, "all methods": {"on_each_member's_sign": {"agree": 12, "disagree": 0, "too_close_to_tell": 2}, "on_each_pair's_order": {"agree": 45, "disagree": 0, "too_close_to_tell": 46}}, "r²SCAN+rVV10 against rev-vdW-DF2": {"on_each_member's_sign": {"agree": 13, "disagree": 0, "too_close_to_tell": 1}, "on_each_pair's_order": {"agree": 45, "disagree": 0, "too_close_to_tell": 46}, "mean_difference": -0.0514, "mean_absolute_difference_as_percent_of_the_mean_size": 3.6, "mean_absolute_difference_in_changes_between_members_as_percent_of_their_mean_size": 3.0}, "optB88-vdW against rev-vdW-DF2": {"on_each_member's_sign": {"agree": 14, "disagree": 0}, "on_each_pair's_order": {"agree": 45, "disagree": 0, "too_close_to_tell": 46}, "mean_difference": 0.0429, "mean_absolute_difference_as_percent_of_the_mean_size": 3.1, "mean_absolute_difference_in_changes_between_members_as_percent_of_their_mean_size": 4.3}, "BEEF-vdW against rev-vdW-DF2": {"on_each_member's_sign": {"agree": 13, "disagree": 0, "too_close_to_tell": 1}, "on_each_pair's_order": {"agree": 45, "disagree": 0, "too_close_to_tell": 46}, "mean_difference": 0.166, "mean_absolute_difference_as_percent_of_the_mean_size": 11.7, "mean_absolute_difference_in_changes_between_members_as_percent_of_their_mean_size": 3.3}}}]}